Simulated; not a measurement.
{"formula": "FrK2PtO2", "space_group": "Pnnm", "property": "Bader charges", "method": {"name": "r²SCAN, with Bader's analysis of the density", "program": "our DFT code", "known_error": "In our tests on over 100 crystals, our DFT code's and VASP's mean charges of an element differed by 0.01 e in the median, and by about 0.3 e at most, in perchlorates, where our DFT code's match a calculation with all the electrons."}, "notes": ["A Bader charge is not an oxidation state: in a salt it's usually smaller, and in an alloy it also counts how the atoms share the space.", "Our own script averages the atoms' charges, and gives any maximum of the density on a bond between two like atoms of a non-metal or metalloid to those atoms.", "The values leave out spin–orbit coupling.", "The remaining notes are on the crystal's structure and ground state.", "Nearly all the compounds of Fr from which the hull is built are copies of like elements' compounds, so a missing competing phase is likelier than usual.", "The magnetic orders were compared without spin–orbit coupling, which is strong on Pt, and can change which is lowest.", "r²SCAN can choose the wrong magnetic order, or give one to a crystal that really has none."], "caution": "The crystal's structure or ground state is in some doubt; see the notes after the results.", "values": {"mean_charges_e": {"Fr": 0.8, "K": 0.8, "Pt": -0.03, "O": -1.18}, "mean_basin_volumes_Å3": {"Fr": 40.4, "K": 20.4, "Pt": 34.0, "O": 17.6}}, "structure": {"cell": {"a": 6.087, "b": 10.478, "c": 4.719}, "sites": [["Fr", "2a", 0, 0, 0], ["K", "4g", 0.4469, 0.2191, 0], ["Pt", "2c", 0, 0.5, 0], ["O", "4g", 0.2096, 0.6394, 0]], "relaxed_in": "r²SCAN", "starting_structure": "a guess, made by putting other elements into another crystal's structure, with its cell estimated from like compounds, by learned potentials and a fit to DFT's volumes"}, "ground_state": {"method": "r²SCAN", "program": "our DFT code", "energy_above_hull_meV_per_atom": 0, "magnetic_order": "ferromagnetic", "kind_of_order_is_decided_in_this_method": false}, "notes_on_the_results": {"notes": ["The remaining notes are on the crystal's structure and ground state.", "The magnetic order is undecided, since the lowest states are too close to rank with confidence.", "The gap depends on the order: in r²SCAN and on the same k-points, another state, with opposed spins and no net moment, has a gap that is 0.05 eV wider.", "Without a U, the gap in r²SCAN of a compound with moments on an open d shell can be several times too narrow."]}, "run_times": {"this_property": ["Our DFT code, r²SCAN single point with Bader charges (12 atoms, 126 k-points, spin-polarised): 78 s on 4 vCPUs (Intel Xeon)."]}}